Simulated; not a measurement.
{"formula": "Sc2NbMn5B2", "space_group": "P4/mbm", "property": "plasma frequency and Fermi velocity", "method": {"name": "r²SCAN", "program": "The DFT code and BoltzTraP2 26.3.1", "known_error": "In our tests on 28 metals, its plasma frequencies missed the measured ones by 13% in the median and were mostly too high, most of all in the magnets Fe and FeSn, at 1.7 and 2.6 times the measured."}, "notes": ["BoltzTraP2 interpolated the bands from 539 irreducible k-points. The sums over the Fermi surface are at 300 K, without spin–orbit coupling. The plasma frequency is Drude's, unscreened. All electrons are taken to have one mean free path λ, which isn't calculated. Correlations that make electrons heavier are left out.", "These are the figures of the magnetic order that is given, and can change much with that order.", "The remaining notes are on the crystal's structure and ground state.", "r²SCAN can give a metal moments that are too large, or that the real one lacks, and can choose the wrong order."], "structure": {"cell": {"a": 9.193, "c": 3.123}, "sites": [["Sc", "4g", 0.1758, 0.6758, 0], ["Nb", "2a", 0, 0, 0], ["Mn", "2c", 0, 0.5, 0.5], ["Mn", "8j", 0.0687, 0.2241, 0.5], ["B", "4g", 0.3825, 0.8825, 0]], "relaxed_in": "r²SCAN", "starting_structure": "a guess, made by putting other elements into a known structure and scaling its cell"}, "values": {"plasma_frequency_eV": 3.15, "rms_fermi_velocity_1e5_m_per_s": 3.11, "resistivity_times_mean_free_path_1e-16_ohm_m2": 17.7, "lowest_plasma_frequency_eV": 1.76, "highest_plasma_frequency_eV": 4.84, "resistivity_times_mean_free_path_along_best_axis_1e-16_ohm_m2": 8.03, "resistivity_times_mean_free_path_along_worst_axis_1e-16_ohm_m2": 44.4, "spin_polarisation_of_current_percent": 38}, "ground_state": {"method": "r²SCAN", "program": "dft", "energy_above_hull_meV_per_atom": 140, "magnetic_order": "ferrimagnetic"}, "notes_on_the_results": {"notes": ["The plasma frequency is 1.76 eV in the ab plane and 4.84 along c, with a root mean square of 3.15.", "The resistivity times λ is 44.4 × 10⁻¹⁶ Ω m² in the ab plane and 8.03 along c, with a harmonic mean of 17.7.", "The mean plasma frequency is 2.61 eV for the majority spin and 1.75 eV for the minority spin, which add in squares. In these sums the two spins have 0.17 and 0.34 states per eV and atom, with root-mean-square velocities of 4.45 and 2.12 × 10⁵ m/s. With one relaxation time, the current's spin polarisation is 38%, in favour of the majority spin."]}, "run_times": {"this_property": ["r²SCAN single point with band energies, 8 runs (20 atoms, 324 k-points, spin-polarised): from 19 s (bands at 45 k-points) to 2.5 min (bands at 320 k-points) on 16 vCPUs, summing to 9.1 min.", "BoltzTraP2, band interpolation and Boltzmann transport, 4 runs (20 atoms): from 6 s (27 bands, 96 irreducible k-points) to 9 s (27 bands, 539 irreducible k-points) on 4 vCPUs (AMD EPYC), summing to 29 s.", "Together these used 2.4 vCPU-hours."]}}